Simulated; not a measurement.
{"formula": "Sc3CS2", "space_group": "C2/m", "property": "plasma frequency and Fermi velocity", "method": {"name": "r²SCAN", "program": "The DFT code and BoltzTraP2 26.3.1", "known_error": "In our tests on 28 metals, its plasma frequencies missed the measured ones by 13% in the median and were mostly too high, most of all in the magnets Fe and FeSn, at 1.7 and 2.6 times the measured."}, "notes": ["BoltzTraP2 interpolated the bands from 904 irreducible k-points. The sums over the Fermi surface are at 300 K, without spin–orbit coupling. The plasma frequency is Drude's, unscreened. All electrons are taken to have one mean free path λ, which isn't calculated. Correlations that make electrons heavier are left out."], "caution": "The crystal's structure or ground state is in some doubt; see the notes after the results.", "structure": {"cell": {"a": 6.132, "b": 10.614, "c": 6.268, "beta": 109.12}, "sites": [["Sc", "4i", 0.2889, 0, 0.7847], ["Sc", "8j", 0.2466, 0.3194, 0.7825], ["C", "4g", 0, 0.3328, 0], ["S", "2a", 0, 0, 0], ["S", "2d", 0, 0.5, 0.5], ["S", "4h", 0, 0.1606, 0.5]], "relaxed_in": "r²SCAN", "starting_structure": "a guess, made by putting other elements into another crystal's structure, and relaxing or resizing it with learned potentials"}, "values": {"plasma_frequency_eV": 3.94, "rms_fermi_velocity_1e5_m_per_s": 5.58, "resistivity_times_mean_free_path_1e-16_ohm_m2": 18.3, "lowest_plasma_frequency_eV": 3.35, "highest_plasma_frequency_eV": 4.26, "resistivity_times_mean_free_path_along_best_axis_1e-16_ohm_m2": 16.1, "resistivity_times_mean_free_path_along_worst_axis_1e-16_ohm_m2": 23.7}, "ground_state": {"method": "r²SCAN", "program": "dft", "energy_above_hull_meV_per_atom": 0, "magnetic_order": "none"}, "notes_on_the_results": {"notes": ["The plasma frequency is 4.26 eV along b, 4.15 at 4° from a and 3.35 at 4° from the normal to the ab plane, with a root mean square of 3.94. On their own k-mesh, these sums have 0.31 states per eV and atom at the Fermi level.", "The resistivity times λ is 16.1 × 10⁻¹⁶ Ω m² along b, 16.8 at 4° from a and 23.7 at 4° from the normal to the ab plane, with a harmonic mean of 18.3.", "The remaining notes are on the crystal's structure and ground state.", "Learned potentials relaxed some other structures of this formula and put them higher, and DFT didn't calculate them, so one may still be lower."]}, "run_times": {"this_property": ["r²SCAN single point with band energies, 5 runs (12 atoms, 252 k-points): from 10 s (bands at 129 k-points) to 23 s (bands at 904 k-points) on 16 vCPUs (AMD EPYC), summing to 81 s.", "BoltzTraP2, band interpolation and Boltzmann transport, 3 runs (12 atoms, 4 bands): from 4 s (129 irreducible k-points) to 7 s (904 irreducible k-points) on 4 vCPUs (AMD EPYC), summing to 15 s.", "Together these used 23 vCPU-minutes."]}}